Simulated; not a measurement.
{"reaction": "RuCl2(CO)3 + SiH2 → Ru(SiH2Cl)Cl(CO)3", "what": "Insertion in the gas: SiH2 inserts into the Ru–Cl bond.", "about": "One reaction of two uncharged molecules in the gas. The first is a precursor for atomic layer or chemical vapour deposition, a fragment of one or the product of its earlier exchanges, and the other a co-reactant, etchant, by-product or radical that it may meet. Such reactions run where doses overlap, and are only analogues of those on a surface. The reaction was listed by rule, so the same pair may react faster in another way, and its molecules may never have been made. Each is taken as a monomer, though some, such as BH3 and many of Al's, dimerise. Formulas show which atoms are joined, and no multiple bonds.", "method": {"program": "PySCF 2.15.1, in Gaussian basis sets with density fitting. Elements beyond Kr have scalar-relativistic core potentials, and lighter ones no relativity.", "search": "The learned potential OrbMol-v2 searched each molecule's shapes, conformers and spins. It sought the path from random guesses with the bonds half made, and by drawing the free molecules together, and followed each saddle down on both sides. Isomers of one complex are taken to interconvert freely.", "structures": "The lowest few forms of each molecule and the lowest path's saddles were relaxed in ωB97X-D3(BJ), in def2-TZVP with def2-SVP on C and H. So were that path's intermediates, and the reactants' complex and the deepest one where the potential binds them by over 34 kJ/mol, in one whole spin. That functional also gave the harmonic vibrations (by finite differences), the dipoles, the Mayer bond orders and the Hirshfeld charges, whose free atoms are spherical, spin-restricted Hartree–Fock ones.", "energies": "Single points on those structures in def2-TZVPD, with no counterpoise correction. ωB97M-V is the main method, and each molecule has the spin that is lowest in it. Open shells are unrestricted, and so is a singlet saddle, pair's complex or molecule with a partly filled d shell, where ωB97X-D3(BJ) finds that lower. Those states were tested for stability only in that functional, from which the others start. The d⁰ molecules of Cr, Ru and Os were tested too, unless a doubt says otherwise, but are taken as open shells only where all four functionals prefer that by 8 kJ/mol or more, since exact exchange favours it. Other singlet molecules are restricted and untested. r²SCAN has no exact exchange, and usually puts barriers too low. Spin–orbit coupling is left out, but for the levels of free O, OH and halogen atoms, which are from separate first-order PBE0 runs in our DFT code.", "CCSD(T)": "On restricted Hartree–Fock orbitals with a frozen core, in def2-TZVPP, plus MP2's change on going to def2-QZVPP. It isn't extrapolated to a complete basis. Transition metals' outer s and p shells, and the d shells of Ga to Br and In to I, are correlated in these valence bases with no counterpoise correction, which overbinds their saddles and complexes (by up to 26 kJ/mol, or 39%, in a few tests in MP2).", "thermal_terms": "Ideal gases at 1 bar, of rigid rotors with unscaled harmonic vibrations, each in one conformer. The entropy of modes under about 100 cm⁻¹ is damped by Grimme's formula. All the methods share these terms.", "rates": "Transition-state theory from the free reactants over each saddle, with Eckart's tunnelling. That is in series with their meeting, as hard spheres 5 Å across, and with the products' parting, by detailed balance with such a meeting (or for a single product, with its falling apart at kT/h). They're forward rates, in the limit of high pressure, with any complex in a steady state. An error of 10 kJ/mol changes one eightfold at 300 °C. The shared entropies' error can be tenfold too, and isn't in the spread."}, "known_errors": ["Against measurements on small molecules, ωB97M-V missed three of our five marks. Its reaction enthalpies are off by 7 kJ/mol on average (8%) in 27 cases with no transition metal, which passed, and by 20 (24%) in 14 with one, which missed. Its 16 rates of abstraction are off threefold on average, which passed. Its 12 other rates are off twentyfold, and their changes between like cases by 106%, which missed. The worst are its only two of transition metals: Ti(NMe2)4 with NH3 is ten million times too slow, for no known reason, and Fe(CO)4 with H2, which changes spin, 20,000 times too fast. Its 20 activation energies are off by 7 kJ/mol (42%), which missed. In that order CCSD(T), which lacks that Ti case, is off by 6%, 16%, elevenfold, eightfold and 21%. Four more cases have no calculated rate. Nearly all the rates are of silanes and germanes, and none is of Mo, W, Ru, Rh or Ir, nor of an exchange between centres, a silylation, an addition to an oxo or a transfer of O.", "In 47 random cases with a rate, most of them small, a separate search from other random starts gave one over ten times higher in 1 (2%), by 300,000 times, and over ten times lower in 2.", "DFT refines only the potential's lowest saddle for a stage, unless that fails. "], "molecules": {"RuCl2(CO)3": {"spin": "singlet", "reacting_bonds": ["Ru–Cl 2.31 Å, order 0.95"], "charges_e": ["Ru +0.39"], "dipole_D": 5.61, "symmetry_number": 1}, "SiH2": {"spin": "singlet", "dipole_D": 0.27, "symmetry_number": 2}, "Ru(SiH2Cl)Cl(CO)3": {"spin": "singlet", "reacting_bonds": ["Ru–Si 2.30 Å, order 1.03", "Si–Cl 2.07 Å, order 1.09"], "charges_e": ["Ru +0.23", "Si +0.19"], "dipole_D": 2.46, "symmetry_number": 1}}, "the_parted_bond_in_the_product": "Ru–Cl 3.63 Å, order 0.04", "reaction_enthalpy_at_298_K_kJ_mol": {"ωB97M-V": -359.0, "PW6B95-D3(BJ)": -366.5, "PBE0-D3(BJ)": -374.6, "r²SCAN-D4": -371.7, "CCSD(T)": -367.4, "range": "15.6 kJ/mol, 4% of their mean size", "signs": "agree"}, "of_which_zero_point_kJ_mol": 17.2, "reaction_entropy_at_298_K_J_mol_K": -157.6, "ωB97M-V_reaction_free_energy_at_1_bar_kJ_mol": {"100 °C": -299.6, "200 °C": -283.0, "300 °C": -266.4, "400 °C": -249.9}, "paths": [{"whole_spin": "singlet", "tries": 64, "path": "The lowest found. A lower one may exist.", "stages": [{"no_barrier": "On the potential the free reactants can fall together into the product with no barrier. ωB97X-D3(BJ) single points at 19 places on that approach, from +17 to -406 kJ/mol over those molecules in their lowest spins, show none over 4 kJ/mol, though one between two of them wouldn't show, and that functional and basis tend to bind more than ωB97M-V does."}], "lowest_complexes_found": [{"what": "the reactants' complex", "enthalpy_over_the_free_reactants_at_298_K_kJ_mol": {"ωB97M-V": -228.8, "PW6B95-D3(BJ)": -228.6, "PBE0-D3(BJ)": -230.4, "r²SCAN-D4": -225.1, "range": "5.3 kJ/mol, 2% of their mean size", "signs": "agree"}, "entropy_at_298_K_J_mol_K": -166.1, "parting": ["Ru–Cl 2.43 Å, order 0.52"], "forming": ["Ru–Si 2.82 Å, order 0.29", "Si–Cl 2.23 Å, order 0.76"], "other_bonds_between_the_two": ["Ru–H 1.72 Å, order 0.49"], "charge_on_the_first_reactants_atoms_e": 0.07}]}], "rates": {"no_saddle": "The methods enter only by the reaction's free energy, so their agreement says nothing of the rate's error.", "°C": [100, 200, 300, 400], "log10_rate_constant_cm3_per_molecule_and_s": {"hard spheres": [-9.4, -9.3, -9.3, -9.2]}, "ωB97M-V_log10_chance_per_collision": [0.0, 0.0, 0.0, 0.0], "ωB97M-V_limited_at_300_°C_by": "the reactants' meeting, so this is only a ceiling, and the need to line up can make the real rate far lower"}, "doubts": ["A single product has to lose its energy in collisions, so at a reactor's low pressure the rate can be far lower, or the product may fall apart in another way."], "run_times": ["search over shapes, conformers and spins, with the learned potential OrbMol-v2, 3 runs (3 to 12 atoms): 13 to 94 s each on 4 vCPUs (AMD EPYC, Intel Xeon).", "ωB97X-D3(BJ) relaxations and vibrations, and single points in four functionals, in PySCF (9 atoms): 884 s on 8 vCPUs (AMD EPYC).", "ωB97X-D3(BJ) relaxations and vibrations, and single points in four functionals, in PySCF (3 atoms): 13 s on 4 vCPUs (AMD EPYC).", "ωB97X-D3(BJ) relaxations and vibrations, and single points in four functionals, in PySCF (12 atoms): 2,312 s on 16 vCPUs (AMD EPYC).", "search for a reaction's path, with the learned potential OrbMol-v2 (12 atoms): 206 s on 16 vCPUs (AMD EPYC).", "ωB97X-D3(BJ) single points along a path, in PySCF (12 atoms): 642 s on 16 vCPUs (AMD EPYC).", "ωB97X-D3(BJ) relaxation of a complex, its vibrations, and single points in four functionals, in PySCF (12 atoms): 1,402 s on 16 vCPUs (Intel Xeon).", "CCSD(T) in a triple-zeta basis, and MP2 in that and a quadruple-zeta one, in PySCF (9 atoms): 2,289 s on 16 vCPUs (AMD EPYC).", "CCSD(T) in a triple-zeta basis, and MP2 in that and a quadruple-zeta one, in PySCF (3 atoms): 7 s on 4 vCPUs (AMD EPYC).", "CCSD(T) in a triple-zeta basis, and MP2 in that and a quadruple-zeta one, in PySCF (12 atoms): 3,273 s on 32 vCPUs (Intel Xeon)."]}